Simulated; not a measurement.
{"series": "Paramagnetic pairs with Be on a site of Ga in wurtzite GaN, at the charge 0", "what_changes": "its partner (a small v is a vacancy)", "about": "These values are gathered from the members' own records, and the series may have further members that aren't given here. A pair of members is compared in the methods that have both. The methods disagree on it if two put it in opposite orders, each by more than any stated margin, and it's otherwise too close to tell if one is within that margin. Signs are counted likewise. A percentage is null where the mean size is within the margin. Agreement between methods doesn't show that they're right.", "quantities": [{"quantity": "the principal hyperfine coupling of ⁶⁹Ga, for the shell and along the axis where it's largest in HSE06, in MHz", "methods_and_checks": ["These are calculated by DFT in VASP, in HSE06, a dielectric-dependent PBE0, r²SCAN and PBEsol, all at HSE06's static structure, with no spin–orbit coupling. Even in the hybrids, a small isotropic part can be off by tens of per cent or more for that reason, as each record's tests on radicals show. Each cell has one k-point. For the same spin density a coupling goes as 1/S. Against measured couplings, HSE06's median error in size was 7% for nuclei other than transition-metal guests' own, which passed our check, and 39% for those, which missed it: d³ and d⁵ ions were too small, and the d⁷ and d⁸ ions of Co, Ni and Cu too large."], "members": [{"member": "Al_Ga, S = 1/2", "HSE06": -96.0, "DD-PBE0": -92.6, "r²SCAN": -97.1, "PBEsol": -74.7}, {"member": "As_N, S = 1/2", "HSE06": -43.5, "DD-PBE0": -41.9, "r²SCAN": -43.9, "PBEsol": -30.8}, {"member": "B_Ga, S = 1/2", "HSE06": -92.6, "DD-PBE0": -88.2, "r²SCAN": -96.0, "PBEsol": -78.8}, {"member": "F_N, S = 1/2", "note": "never the lowest charge", "HSE06": 979.0, "DD-PBE0": 970.0, "r²SCAN": 1030.0, "PBEsol": 917.0}, {"member": "Fe_Ga, S = 3", "note": "another state is lower", "HSE06": -16.3, "DD-PBE0": -15.8, "r²SCAN": -16.5, "PBEsol": -12.9}, {"member": "In_Ga, S = 1/2", "HSE06": -97.6, "DD-PBE0": -94.0, "r²SCAN": -97.8, "PBEsol": -74.4}, {"member": "Mn_Ga, S = 3/2", "HSE06": 41.8, "DD-PBE0": 42.2, "r²SCAN": 47.8, "PBEsol": 49.0}, {"member": "P_N, S = 1/2", "HSE06": -46.1, "DD-PBE0": -44.7, "r²SCAN": -49.2, "PBEsol": -33.3}, {"member": "Sc_Ga, S = 1/2", "HSE06": -102.0, "DD-PBE0": -99.0, "r²SCAN": -104.0, "PBEsol": -79.1}], "agreement": {"margin": 1.0, "all methods": {"on_each_member's_sign": {"agree": 9, "disagree": 0}, "on_each_pair's_order": {"agree": 32, "disagree": 2, "too_close_to_tell": 2}}, "DD-PBE0 against HSE06": {"on_each_member's_sign": {"agree": 9, "disagree": 0}, "on_each_pair's_order": {"agree": 36, "disagree": 0}, "mean_difference": 1.03, "mean_absolute_difference_as_percent_of_the_mean_size": 1.8, "mean_absolute_difference_in_changes_between_members_as_percent_of_their_mean_size": 1.4}, "r²SCAN against HSE06": {"on_each_member's_sign": {"agree": 9, "disagree": 0}, "on_each_pair's_order": {"agree": 35, "disagree": 0, "too_close_to_tell": 1}, "mean_difference": 5.18, "mean_absolute_difference_as_percent_of_the_mean_size": 4.4, "mean_absolute_difference_in_changes_between_members_as_percent_of_their_mean_size": 5.0}, "PBEsol against HSE06": {"on_each_member's_sign": {"agree": 9, "disagree": 0}, "on_each_pair's_order": {"agree": 32, "disagree": 2, "too_close_to_tell": 2}, "mean_difference": 6.14, "mean_absolute_difference_as_percent_of_the_mean_size": 11.8, "mean_absolute_difference_in_changes_between_members_as_percent_of_their_mean_size": 8.7}}}, {"quantity": "the principal hyperfine coupling of ¹⁴N, for the shell and along the axis where it's largest in HSE06, in MHz", "methods_and_checks": ["These are calculated by DFT in VASP, in HSE06, a dielectric-dependent PBE0, r²SCAN and PBEsol, all at HSE06's static structure, with no spin–orbit coupling. Even in the hybrids, a small isotropic part can be off by tens of per cent or more for that reason, as each record's tests on radicals show. Each cell has one k-point. For the same spin density a coupling goes as 1/S. Against measured couplings, HSE06's median error in size was 7% for nuclei other than transition-metal guests' own, which passed our check, and 39% for those, which missed it: d³ and d⁵ ions were too small, and the d⁷ and d⁸ ions of Co, Ni and Cu too large."], "members": [{"member": "Al_Ga, S = 1/2", "HSE06": 101.0, "DD-PBE0": 96.2, "r²SCAN": 118.0, "PBEsol": 66.4}, {"member": "As_N, S = 1/2", "HSE06": 19.4, "DD-PBE0": 18.8, "r²SCAN": 21.7, "PBEsol": 16.7}, {"member": "B_Ga, S = 1/2", "HSE06": 109.0, "DD-PBE0": 104.0, "r²SCAN": 131.0, "PBEsol": 81.9}, {"member": "F_N, S = 1/2", "note": "never the lowest charge", "HSE06": 31.4, "DD-PBE0": 30.9, "r²SCAN": 33.4, "PBEsol": 28.4}, {"member": "Fe_Ga, S = 3", "note": "another state is lower", "HSE06": 17.3, "DD-PBE0": 16.5, "r²SCAN": 20.3, "PBEsol": 11.7}, {"member": "In_Ga, S = 1/2", "HSE06": 104.0, "DD-PBE0": 98.6, "r²SCAN": 120.0, "PBEsol": 68.0}, {"member": "Mn_Ga, S = 3/2", "HSE06": -8.97, "DD-PBE0": -7.38, "r²SCAN": -5.85, "PBEsol": -4.36}, {"member": "P_N, S = 1/2", "HSE06": 18.4, "DD-PBE0": 17.8, "r²SCAN": 20.3, "PBEsol": 15.4}, {"member": "Sc_Ga, S = 1/2", "HSE06": 104.0, "DD-PBE0": 98.6, "r²SCAN": 120.0, "PBEsol": 69.2}], "agreement": {"margin": 1.0, "all methods": {"on_each_member's_sign": {"agree": 9, "disagree": 0}, "on_each_pair's_order": {"agree": 33, "disagree": 0, "too_close_to_tell": 3}}, "DD-PBE0 against HSE06": {"on_each_member's_sign": {"agree": 9, "disagree": 0}, "on_each_pair's_order": {"agree": 34, "disagree": 0, "too_close_to_tell": 2}, "mean_difference": -2.39, "mean_absolute_difference_as_percent_of_the_mean_size": 4.8, "mean_absolute_difference_in_changes_between_members_as_percent_of_their_mean_size": 5.7}, "r²SCAN against HSE06": {"on_each_member's_sign": {"agree": 9, "disagree": 0}, "on_each_pair's_order": {"agree": 33, "disagree": 0, "too_close_to_tell": 3}, "mean_difference": 9.26, "mean_absolute_difference_as_percent_of_the_mean_size": 16.2, "mean_absolute_difference_in_changes_between_members_as_percent_of_their_mean_size": 16.8}, "PBEsol against HSE06": {"on_each_member's_sign": {"agree": 9, "disagree": 0}, "on_each_pair's_order": {"agree": 34, "disagree": 0, "too_close_to_tell": 2}, "mean_difference": -15.8, "mean_absolute_difference_as_percent_of_the_mean_size": 29.5, "mean_absolute_difference_in_changes_between_members_as_percent_of_their_mean_size": 35.1}}}]}